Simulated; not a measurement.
{"formula": "CrNb2Se6", "space_group": "P-1", "property": "magnetic ground state among collinear orders", "method": {"name": "r²SCAN+rVV10", "program": "dft", "known_error": "On metals of V to Ni other than oxides and halides in our tests, it told rightly whether a magnet has a net moment or is an antiferromagnet in 82 of 96, made strong magnets' net moments 14% too large on average, and gave moments to 13 of 22 that have no magnetic order. Its competing phases and elements may have used any of our builds. Put on one zero, their energies agreed within 0.13 meV per atom in nine of ten, but about one magnetic run in fifty ended in another state."}, "notes": ["The moments are spins alone, and a site's is that within a sphere whose radius is about 0.4 of its atom's shortest bond.", "A label such as Nb2 counts that element's sites, in the structure's order.", "Plain r²SCAN's moments in the antiferromagnetic metals that we tested were about right where the measured ones are large, but 1 to 2 μB too high where those are about 2 μB or less. Plain r²SCAN also gives moments, small or large, to many metals that have no magnetic order.", "Without a U, r²SCAN+rVV10 can turn an insulating sulfide or selenide with moments into a metal, as r²SCAN did GaV₄S₈ in our tests, though most such metals had no gap in HSE06 either."], "caution": "Some of these results are doubtful; see the notes after them.", "structure": {"cell": {"a": 7.051, "b": 7.553, "c": 8.291, "alpha": 108.38, "beta": 101.98, "gamma": 90.23}, "sites": [["Cr", "2i", 0.2467, 0.4962, 0.4964], ["Nb", "2i", 0.0784, 0.8085, 0.8063], ["Nb", "2i", 0.4116, 0.1461, 0.1579], ["Se", "2i", 0.0009, 0.7464, 0.4907], ["Se", "2i", 0.1615, 0.9147, 0.1637], ["Se", "2i", 0.1688, 0.4173, 0.1686], ["Se", "2i", 0.3299, 0.0897, 0.8285], ["Se", "2i", 0.3346, 0.5788, 0.8237], ["Se", "2i", 0.4982, 0.7308, 0.4987]], "relaxed_in": "r²SCAN+rVV10", "starting_structure": "a guess, made by putting other elements into a known structure and scaling its cell"}, "values": {"magnetic_order": "antiferromagnetic", "kind_of_order_is_decided_in_this_method": true, "net_moment_μB_per_formula_unit": 0.0, "site_moments_μB": {"Cr": [2.69, -2.69], "Nb2": [0.3, -0.3], "Nb1": [0.03, -0.03], "Se6": [0.06, -0.06]}, "list_of_orders": [{"order": "parallel spins", "energy_meV_per_magnetic_atom": 0}, {"order": "spins opposed in none of the Cr–Cr pairs at 3.51 Å, all at 7.61 Å and all at 8.23 Å", "energy_meV_per_magnetic_atom": 5.9}, {"order": "the ground state's order (spins opposed in half of the Cr–Cr pairs at 3.51 Å, all at 7.61 Å and 3/4 at 8.23 Å)", "energy_meV_per_magnetic_atom": 12.8}, {"order": "spins opposed in half of the Cr–Cr pairs at 3.51 Å, none at 7.61 Å and 1/4 at 8.23 Å", "energy_meV_per_magnetic_atom": 16.2}, {"order": "spins opposed in all of the Cr–Cr pairs at 3.51 Å, none at 7.61 Å and half at 8.23 Å", "energy_meV_per_magnetic_atom": 28}]}, "ground_state": {"method": "r²SCAN+rVV10", "program": "dft", "energy_above_hull_meV_per_atom": 39}, "notes_on_the_results": {"notes": ["By their coarse meshes of k-points, the list's energies can be several meV off.", "The crystal's relaxation began in space group C2/m with 9 atoms in the primitive cell, and didn't keep that symmetry.", "Spins are opposed in all of the Cr–Cr pairs at 3.49 Å and in none at 3.56 Å. The spins form (1 1 −1) layers 2.5 Å apart, two up and two down.", "This is the lowest state found from 13 collinear starts. The list's distances and energies, per Cr, are from rougher runs with fewer k-points, on the structure to which parallel spins first relaxed. With the two compared states relaxed and with the full k-points, this state lies 10.3 meV per Cr below the state whose large Cr spins are parallel. The list leaves out further states, from +24 up.", "This order ends lower than in the list, after a relaxation that strains the crystal by up to 1.0% and shifts atoms by up to 0.23 Å.", "Parallel spins gain 18.2 meV per Cr by a distortion that changes the crystal's symmetry, to which an opposed order led, and the comparison allows for that."]}}